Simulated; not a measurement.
{"series": "Reactions of TaH3Br2 in the gas: exchange at Ta–Br", "what_changes": "the other molecule", "about": "These values are gathered from the members' own records, and the series may have further members that aren't given here. A pair of members is compared in the methods that have both. The methods disagree on it if two put it in opposite orders, each by more than any stated margin, and it's otherwise too close to tell if one is within that margin. Signs are counted likewise. A percentage is null where the mean size is within the margin. Agreement between methods doesn't show that they're right.", "quantities": [{"quantity": "the reaction's enthalpy at 298 K, in kJ/mol", "methods_and_checks": ["Single points in def2-TZVPD in PySCF, on ωB97X-D3(BJ) structures (or in a few cases ωB97X-V's) that the learned potential OrbMol-v2 proposed, with harmonic thermal terms. Each is one reaction of free molecules in the gas, which was listed by rule, and the pair may react faster in another way. Against measurements on small molecules, ωB97M-V missed three of our five marks. Its reaction enthalpies are off by 7 kJ/mol on average (8%) in 27 cases with no transition metal, which passed, and by 20 (24%) in 14 with one, which missed. Its 16 rates of abstraction are off threefold on average, which passed. Its 12 other rates are off twentyfold, and their changes between like cases by 106%, which missed. The worst are its only two of transition metals: Ti(NMe2)4 with NH3 is ten million times too slow, for no known reason, and Fe(CO)4 with H2, which changes spin, 20,000 times too fast. Its 20 activation energies are off by 7 kJ/mol (42%), which missed. In that order CCSD(T), which lacks that Ti case, is off by 6%, 16%, elevenfold, eightfold and 21%. Four more cases have no calculated rate. Nearly all the rates are of silanes and germanes, and none is of Mo, W, Ru, Rh or Ir, nor of an exchange between centres, a silylation, an addition to an oxo or a transfer of O."], "members": [{"member": "TaH3Br2 + AlH3 → TaH4Br + AlH2Br", "note": "Its own record has doubts.", "ωB97M-V": 37.4, "PW6B95-D3(BJ)": 45.5, "PBE0-D3(BJ)": 45.5, "r²SCAN-D4": 46.5}, {"member": "TaH3Br2 + BH3 → TaH4Br + BH2Br", "note": "Its own record has doubts.", "ωB97M-V": 110.7, "PW6B95-D3(BJ)": 116.4, "PBE0-D3(BJ)": 115.0, "r²SCAN-D4": 118.5}, {"member": "TaH3Br2 + H2 → TaH4Br + HBr", "ωB97M-V": 186.3, "PW6B95-D3(BJ)": 197.6, "PBE0-D3(BJ)": 195.1, "r²SCAN-D4": 203.4}, {"member": "TaH3Br2 + SiH4 → TaH4Br + SiH3Br", "ωB97M-V": 115.1, "PW6B95-D3(BJ)": 124.3, "PBE0-D3(BJ)": 123.2, "r²SCAN-D4": 127.8}], "agreement": {"margin": 4.0, "all methods": {"on_each_member's_sign": {"agree": 4, "disagree": 0}, "on_each_pair's_order": {"agree": 6, "disagree": 0}}, "PW6B95-D3(BJ) against ωB97M-V": {"on_each_member's_sign": {"agree": 4, "disagree": 0}, "on_each_pair's_order": {"agree": 6, "disagree": 0}, "mean_difference": 8.57, "mean_absolute_difference_as_percent_of_the_mean_size": 7.6, "mean_absolute_difference_in_changes_between_members_as_percent_of_their_mean_size": 4.0}, "PBE0-D3(BJ) against ωB97M-V": {"on_each_member's_sign": {"agree": 4, "disagree": 0}, "on_each_pair's_order": {"agree": 6, "disagree": 0}, "mean_difference": 7.32, "mean_absolute_difference_as_percent_of_the_mean_size": 6.5, "mean_absolute_difference_in_changes_between_members_as_percent_of_their_mean_size": 3.0}, "r²SCAN-D4 against ωB97M-V": {"on_each_member's_sign": {"agree": 4, "disagree": 0}, "on_each_pair's_order": {"agree": 6, "disagree": 0}, "mean_difference": 11.7, "mean_absolute_difference_as_percent_of_the_mean_size": 10.4, "mean_absolute_difference_in_changes_between_members_as_percent_of_their_mean_size": 7.0}}}]}